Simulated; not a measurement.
{"series": "Thermal ALD on Mo(111) from MoCl4", "what_changes": "the co-reactant", "about": "These values are gathered from the members' own records, and the series may have further members that aren't given here. A pair of members is compared in the methods that have both. The methods disagree on it if two put it in opposite orders, each by more than any stated margin, and it's otherwise too close to tell if one is within that margin. Signs are counted likewise. A percentage is null where the mean size is within the margin. Agreement between methods doesn't show that they're right.", "quantities": [{"quantity": "the lowest temperature at which the film grows, limited or not, in K", "methods_and_checks": ["Our own mean-field simulations of thermal ALD on one face of the film, every 25 °C from 50 to 650 °C, with rate constants from plane-wave DFT: rev-vdW-DF2's structures and vibrations, and each functional's single points. Doses are 10 Pa of the precursor for 2 s and 100 Pa of each co-reactant for 10 s. optB88-vdW is close kin to rev-vdW-DF2, and RPBE has no dispersion, which can give a molecule a false barrier to landing. The model has only the film's own surface and buries free carbon only where a quantity says so, so it can miss the decomposition that ends a real window. It assumes that by-products never return, so that an uphill cycle can run, that a dose of Si or B limits itself, and that just one layer of a compound film can react in a cycle, and mixes freely. It also assumes that H and a co-reactant's own species don't crowd the precursor's, though in DFT's layers they do. Many windows rest on that, so a note gives rev-vdW-DF2's value with shared crowding where it differs. Each cycle has its own list of steps, whose choice can change a carbon-bearing precursor's growth hundreds of times, and decide whether there is any. A full layer can jam, since a step's products need their whole size in it, which can give a false lack of growth. Growth can be very sensitive to those sizes: making one residue 7% smaller cut one cycle's a hundredfold, and giving fragments that differ only in H their own sizes, in place of one, moved some onsets by over 200 K, in several functionals alike. Growth counts as the film's where it's near its composition, the precursor doesn't go on depositing with its residues, and no one foreign solid stays favoured, with over one atom a nm² of its foreign elements on the face, through all the doses (in unlimited growth, the precursor's) of the last cycle, or of most of the last ones where they swing. One usually is after some dose, so a real film may be impure. Growth doesn't count as self-limited where a longer dose of the precursor, or of a co-reactant with Al or Zn, was found to raise the deposit steeply, to several layers. All four functionals put every checked deposition from a halide, a carbonyl or RuO4 too far uphill, by about half of its enthalpy's mean size, so a lack of growth, or etching, may be false even where they agree. This model missed our pass mark against published processes (70% of each outcome right, and temperatures within 50 K, better than guessing their median and 75% in order). So did an earlier version, whose cases guided its changes. It ran at its own doses, on flat faces, and is fitted to no case, but wasn't built blind to any. Growth counted, self-limited or not, at any temperature that the paper tried, unless one foreign solid stayed favoured. The figures are rev-vdW-DF2's. Its new cases are too few for a pass. Of 6 processes that grew the metal, it grew it in 3, but all of those are just old cases with one more dose. In 6 that grew an oxide or a nitride, it grew no metal, but nothing else either. For 7 precursors, its temperatures of decomposition were a mean 219 K from the published ones (42% of the absolute temperature; +162 K with its sign), or 120 K (23%; +40 K) if their carbon can become graphite, against 85 K for guessing their median. Many of the published ones are only upper bounds, and one is disputed. On the old cases, which are no test of the changes, it grew the metal in 19 of the 24 that did (RPBE in 4, and rev-vdW-DF2 in 2 if every adsorbate crowds every other), and wrongly in 3 of the 11 that didn't. It was off by 78 K (16%; +58 K) in 18 lowest reported temperatures of growth, against 47 K for guessing, and by 267 K (50%; +255 K) in 8 of decomposition, or 126 K (24%; +37 K) with graphite, against 86 K. Temperatures outside 50 to 650 °C count as those ends, and without graphite 9 of the 15 precursors didn't decompose below 650 °C. Most of the processes that grew the metal burn the ligands of Ru, Rh or Ir, and none confirms the model's growth from a chloride, or of a silicide or an aluminide. The model also missed our pass mark on published processes for Co, Cu, Ni, Pt, W and four nitrides, with no silicide or aluminide among them. They were listed beforehand, but the model was then changed after runs on closely related cycles, and a few weren't calculated. In rev-vdW-DF2 it grew the metal in 13 of 15 that did (7 if every adsorbate crowds every other, and 4 in RPBE), though two of those were only a Cu precursor's own decomposition. The count stayed at 13 until more of nitrogen's steps were added, which made it 14, but that came after these results had been seen, so the gain is no test. It grew the metal in just 2 of 12 more that had been set aside as poorer tests. It grew a conducting nitride in 2 of 10 that did, and only from 450 °C. Of 28 that gave an oxide, another nitride or nothing, it wrongly grew the conductor in 11 (4 with that crowding), and nothing in 14. With O₂ or O₃ as the only co-reactant, all 12 processes of Co, Cu, Ni and W really gave oxides, but it gave the metal in 7. It was off by a mean 122 K (23% of the absolute temperature; +89 K with its sign) in 11 lowest reported temperatures of growth, most of all on the nitrides, against 79 K for guessing their median. In 11 temperatures of decomposition, many only bounds and none on Cu or Ni, it was off by 264 K (51%; +264 K), or 135 K (26%; +84 K) with graphite, against 66 K. Those figures count as 650 °C the 2 that didn't grow below that, and the 7 that didn't decompose (1 with graphite)."], "members": [{"member": "Al(CH3)3", "note": "None up to 923 K in rev-vdW-DF2, r²SCAN+rVV10, optB88-vdW and RPBE. The cycles already deposit from 498 K in rev-vdW-DF2 (solid C), 523 K in r²SCAN+rVV10 (solid C), 473 K in optB88-vdW (solid C) and 523 K in RPBE (solid C), and only the favouring of that solid keeps this from counting. How much of it would form wasn't calculated. MoCl3 leaves as fast as its vapour pressure in the model allows at 350 to 425 °C in rev-vdW-DF2; 350 to 425 °C in r²SCAN+rVV10. That rate is an upper bound, and the pressure can be several powers of ten off, so any etching, onset or end of growth there is unsure. At 300 to 350 °C in RPBE the cycles don't settle, but swing, and their mean is given. Such swings need the model's uniform layer, and may not be real."}, {"member": "B2H6", "note": "With shared crowding, 623 K. The cycles already deposit from 473 K in rev-vdW-DF2 (solid MoB2), 498 K in r²SCAN+rVV10 (solid MoB2), 448 K in optB88-vdW (solid MoB2) and 473 K in RPBE (solid MoB2), and only the favouring of that solid keeps this from counting. How much of it would form wasn't calculated. At 375 °C rev-vdW-DF2 favours solid MoCl2 after MoCl4, by 0.07 eV an atom; and B after B2H6, by 2.14 eV an atom. The model keeps such atoms on top, for another dose to remove, so a real film may be less pure, or that solid. MoCl3 leaves as fast as its vapour pressure in the model allows at 350 to 425 °C in r²SCAN+rVV10. That rate is an upper bound, and the pressure can be several powers of ten off, so any etching, onset or end of growth there is unsure. Near or below the simulated amounts of B*, DFT's layers rebuild the face or react, so their saturation is unsure, and a real face may go on reacting.", "rev-vdW-DF2": 598.0, "r²SCAN+rVV10": 723.0, "optB88-vdW": 598.0, "RPBE": 623.0}, {"member": "CH3OH", "note": "None up to 923 K in rev-vdW-DF2, r²SCAN+rVV10, optB88-vdW and RPBE. Up to 400 °C the film is etched as MoCl3 in only some functionals (325 to 400 °C in RPBE), so that may be their error. At 325 °C that gas's vapour pressure is about 1e-6 Pa in rev-vdW-DF2, 1e-6 Pa in r²SCAN+rVV10, 1e-7 Pa in optB88-vdW and 1e7 Pa in RPBE."}, {"member": "H2", "note": "With shared crowding, 523 K. At 300 °C rev-vdW-DF2 favours solid MoCl2 after MoCl4, by 0.19 eV an atom. The model keeps such atoms on top, for another dose to remove, so a real film may be less pure, or that solid. Up to 400 °C the film is etched as MoCl3 in only some functionals (375 to 400 °C in RPBE), so that may be their error. At 375 °C that gas's vapour pressure is about 1e-4 Pa in rev-vdW-DF2, 1e-5 Pa in r²SCAN+rVV10, 1e-5 Pa in optB88-vdW and 1e8 Pa in RPBE.", "rev-vdW-DF2": 473.0, "r²SCAN+rVV10": 448.0, "optB88-vdW": 523.0, "RPBE": 398.0}, {"member": "H2O", "note": "None up to 923 K in rev-vdW-DF2, r²SCAN+rVV10, optB88-vdW and RPBE. MoO2 leaves as fast as its vapour pressure in the model allows at 600 to 650 °C in RPBE. That rate is an upper bound, and the pressure can be several powers of ten off, so any etching, onset or end of growth there is unsure. Up to 400 °C the film is etched as MoO2Cl2 in only some functionals (325 to 350 °C in RPBE), so that may be their error. Near or below the simulated amounts of O*, DFT's layers rebuild the face or react, so their saturation is unsure, and a real face may go on reacting."}, {"member": "HCOOH", "note": "None up to 923 K in rev-vdW-DF2, r²SCAN+rVV10, optB88-vdW and RPBE. MoO2 leaves as fast as its vapour pressure in the model allows at 625 to 650 °C in RPBE. That rate is an upper bound, and the pressure can be several powers of ten off, so any etching, onset or end of growth there is unsure. At 225 °C in r²SCAN+rVV10 the cycles don't settle, but swing, and their mean is given. Such swings need the model's uniform layer, and may not be real. Near or below the simulated amounts of O*, DFT's layers rebuild the face or react, so their saturation is unsure, and a real face may go on reacting."}, {"member": "N2H4", "note": "At 350 °C rev-vdW-DF2 favours solid MoCl2 after MoCl4, by 0.15 eV an atom; and MoN after N2H4, by 0.20 eV an atom. The model keeps such atoms on top, for another dose to remove, so a real film may be less pure, or that solid. Up to 400 °C the film is etched as MoCl3 in only some functionals (375 to 400 °C in RPBE), so that may be their error. At 375 °C that gas's vapour pressure is about 1e-4 Pa in rev-vdW-DF2, 1e-5 Pa in r²SCAN+rVV10, 1e-5 Pa in optB88-vdW and 1e8 Pa in RPBE. Near or below the simulated amounts of N*, DFT's layers rebuild the face or react, so their saturation is unsure, and a real face may go on reacting.", "rev-vdW-DF2": 573.0, "r²SCAN+rVV10": 623.0, "optB88-vdW": 623.0, "RPBE": 498.0}, {"member": "NH3", "note": "With shared crowding, 873 K. At 350 °C rev-vdW-DF2 favours solid MoCl2 after MoCl4, by 0.15 eV an atom; and MoN after NH3, by 0.16 eV an atom. The model keeps such atoms on top, for another dose to remove, so a real film may be less pure, or that solid. Up to 400 °C the film is etched as MoCl3 in only some functionals (375 to 400 °C in RPBE), so that may be their error. At 375 °C that gas's vapour pressure is about 1e-4 Pa in rev-vdW-DF2, 1e-5 Pa in r²SCAN+rVV10, 1e-5 Pa in optB88-vdW and 1e8 Pa in RPBE. Near or below the simulated amounts of N*, DFT's layers rebuild the face or react, so their saturation is unsure, and a real face may go on reacting.", "rev-vdW-DF2": 573.0, "r²SCAN+rVV10": 623.0, "optB88-vdW": 623.0, "RPBE": 473.0}, {"member": "O2", "note": "None up to 923 K in rev-vdW-DF2, r²SCAN+rVV10, optB88-vdW and RPBE. MoO3 leaves as fast as its vapour pressure in the model allows at 650 °C in rev-vdW-DF2; 350 °C in RPBE. That rate is an upper bound, and the pressure can be several powers of ten off, so any etching, onset or end of growth there is unsure. Up to 400 °C the film is etched as MoO3 in only some functionals (350 °C in RPBE), so that may be their error. At 350 °C that gas's vapour pressure is about 1e-16 Pa in rev-vdW-DF2, 1e-20 Pa in r²SCAN+rVV10, 1e-17 Pa in optB88-vdW and 1e-5 Pa in RPBE. Near or below the simulated amounts of O*, DFT's layers rebuild the face or react, so their saturation is unsure, and a real face may go on reacting."}, {"member": "O2 and then H2", "note": "None up to 923 K in rev-vdW-DF2, r²SCAN+rVV10, optB88-vdW and RPBE. MoCl3 or MoO3 leaves as fast as its vapour pressure in the model allows at 325 and 650 °C in rev-vdW-DF2; 350 to 375 °C in r²SCAN+rVV10; 300 to 375 °C in RPBE. That rate is an upper bound, and the pressure can be several powers of ten off, so any etching, onset or end of growth there is unsure. At 325 °C in RPBE the cycles don't settle, but swing, and their mean is given. Such swings need the model's uniform layer, and may not be real. Near or below the simulated amounts of O*, DFT's layers rebuild the face or react, so their saturation is unsure, and a real face may go on reacting."}, {"member": "Si2H6", "note": "The cycles already deposit from 473 K in rev-vdW-DF2 (solid MoSi2), 498 K in r²SCAN+rVV10 (solid MoSi2), 473 K in optB88-vdW (solid MoSi2) and 473 K in RPBE (solid MoSi2), and only the favouring of that solid keeps this from counting. How much of it would form wasn't calculated. At 400 °C rev-vdW-DF2 favours solid MoSi2 after Si2H6, by 0.66 eV an atom. The model keeps such atoms on top, for another dose to remove, so a real film may be less pure, or that solid. MoCl3 leaves as fast as its vapour pressure in the model allows at 350 to 425 °C in r²SCAN+rVV10; 375 °C in optB88-vdW. That rate is an upper bound, and the pressure can be several powers of ten off, so any etching, onset or end of growth there is unsure. At 200 °C in rev-vdW-DF2; 225 °C in r²SCAN+rVV10; 200 °C in optB88-vdW the cycles don't settle, but swing, and their mean is given. Such swings need the model's uniform layer, and may not be real.", "rev-vdW-DF2": 648.0, "r²SCAN+rVV10": 748.0, "optB88-vdW": 623.0, "RPBE": 598.0}, {"member": "SiH4", "note": "With shared crowding, 748 K. The cycles already deposit from 473 K in rev-vdW-DF2 (solid MoSi2), 448 K in r²SCAN+rVV10 (solid MoSi2), 473 K in optB88-vdW (solid MoSi2) and 473 K in RPBE (solid MoSi2), and only the favouring of that solid keeps this from counting. How much of it would form wasn't calculated. At 400 °C rev-vdW-DF2 favours solid MoSi2 after SiH4, by 0.87 eV an atom. The model keeps such atoms on top, for another dose to remove, so a real film may be less pure, or that solid. MoCl3 leaves as fast as its vapour pressure in the model allows at 350 to 425 °C in r²SCAN+rVV10; 375 °C in optB88-vdW. That rate is an upper bound, and the pressure can be several powers of ten off, so any etching, onset or end of growth there is unsure.", "rev-vdW-DF2": 648.0, "r²SCAN+rVV10": 748.0, "optB88-vdW": 623.0, "RPBE": 623.0}], "agreement": {"margin": 25.0, "all methods but RPBE": {"on_each_member's_sign": {"agree": 6, "disagree": 0}, "on_each_pair's_order": {"agree": 5, "disagree": 0, "too_close_to_tell": 10}}, "all methods": {"on_each_member's_sign": {"agree": 6, "disagree": 0}, "on_each_pair's_order": {"agree": 5, "disagree": 0, "too_close_to_tell": 10}}, "r²SCAN+rVV10 against rev-vdW-DF2": {"on_each_member's_sign": {"agree": 6, "disagree": 0}, "on_each_pair's_order": {"agree": 9, "disagree": 0, "too_close_to_tell": 6}, "mean_difference": 66.7, "mean_absolute_difference_as_percent_of_the_mean_size": 12.8, "mean_absolute_difference_in_changes_between_members_as_percent_of_their_mean_size": 84.4}, "optB88-vdW against rev-vdW-DF2": {"on_each_member's_sign": {"agree": 6, "disagree": 0}, "on_each_pair's_order": {"agree": 5, "disagree": 0, "too_close_to_tell": 10}, "mean_difference": 16.7, "mean_absolute_difference_as_percent_of_the_mean_size": 5.7, "mean_absolute_difference_in_changes_between_members_as_percent_of_their_mean_size": 57.8}, "RPBE against rev-vdW-DF2": {"on_each_member's_sign": {"agree": 6, "disagree": 0}, "on_each_pair's_order": {"agree": 9, "disagree": 0, "too_close_to_tell": 6}, "mean_difference": -50.0, "mean_absolute_difference_as_percent_of_the_mean_size": 10.0, "mean_absolute_difference_in_changes_between_members_as_percent_of_their_mean_size": 71.1}}}, {"quantity": "the width of the film's window of self-limited growth up to 400 °C, in K (25 for each temperature in it)", "methods_and_checks": ["Our own mean-field simulations of thermal ALD on one face of the film, every 25 °C from 50 to 650 °C, with rate constants from plane-wave DFT: rev-vdW-DF2's structures and vibrations, and each functional's single points. Doses are 10 Pa of the precursor for 2 s and 100 Pa of each co-reactant for 10 s. optB88-vdW is close kin to rev-vdW-DF2, and RPBE has no dispersion, which can give a molecule a false barrier to landing. The model has only the film's own surface and buries free carbon only where a quantity says so, so it can miss the decomposition that ends a real window. It assumes that by-products never return, so that an uphill cycle can run, that a dose of Si or B limits itself, and that just one layer of a compound film can react in a cycle, and mixes freely. It also assumes that H and a co-reactant's own species don't crowd the precursor's, though in DFT's layers they do. Many windows rest on that, so a note gives rev-vdW-DF2's value with shared crowding where it differs. Each cycle has its own list of steps, whose choice can change a carbon-bearing precursor's growth hundreds of times, and decide whether there is any. A full layer can jam, since a step's products need their whole size in it, which can give a false lack of growth. Growth can be very sensitive to those sizes: making one residue 7% smaller cut one cycle's a hundredfold, and giving fragments that differ only in H their own sizes, in place of one, moved some onsets by over 200 K, in several functionals alike. Growth counts as the film's where it's near its composition, the precursor doesn't go on depositing with its residues, and no one foreign solid stays favoured, with over one atom a nm² of its foreign elements on the face, through all the doses (in unlimited growth, the precursor's) of the last cycle, or of most of the last ones where they swing. One usually is after some dose, so a real film may be impure. Growth doesn't count as self-limited where a longer dose of the precursor, or of a co-reactant with Al or Zn, was found to raise the deposit steeply, to several layers. All four functionals put every checked deposition from a halide, a carbonyl or RuO4 too far uphill, by about half of its enthalpy's mean size, so a lack of growth, or etching, may be false even where they agree. This model missed our pass mark against published processes (70% of each outcome right, and temperatures within 50 K, better than guessing their median and 75% in order). So did an earlier version, whose cases guided its changes. It ran at its own doses, on flat faces, and is fitted to no case, but wasn't built blind to any. Growth counted, self-limited or not, at any temperature that the paper tried, unless one foreign solid stayed favoured. The figures are rev-vdW-DF2's. Its new cases are too few for a pass. Of 6 processes that grew the metal, it grew it in 3, but all of those are just old cases with one more dose. In 6 that grew an oxide or a nitride, it grew no metal, but nothing else either. For 7 precursors, its temperatures of decomposition were a mean 219 K from the published ones (42% of the absolute temperature; +162 K with its sign), or 120 K (23%; +40 K) if their carbon can become graphite, against 85 K for guessing their median. Many of the published ones are only upper bounds, and one is disputed. On the old cases, which are no test of the changes, it grew the metal in 19 of the 24 that did (RPBE in 4, and rev-vdW-DF2 in 2 if every adsorbate crowds every other), and wrongly in 3 of the 11 that didn't. It was off by 78 K (16%; +58 K) in 18 lowest reported temperatures of growth, against 47 K for guessing, and by 267 K (50%; +255 K) in 8 of decomposition, or 126 K (24%; +37 K) with graphite, against 86 K. Temperatures outside 50 to 650 °C count as those ends, and without graphite 9 of the 15 precursors didn't decompose below 650 °C. Most of the processes that grew the metal burn the ligands of Ru, Rh or Ir, and none confirms the model's growth from a chloride, or of a silicide or an aluminide. The model also missed our pass mark on published processes for Co, Cu, Ni, Pt, W and four nitrides, with no silicide or aluminide among them. They were listed beforehand, but the model was then changed after runs on closely related cycles, and a few weren't calculated. In rev-vdW-DF2 it grew the metal in 13 of 15 that did (7 if every adsorbate crowds every other, and 4 in RPBE), though two of those were only a Cu precursor's own decomposition. The count stayed at 13 until more of nitrogen's steps were added, which made it 14, but that came after these results had been seen, so the gain is no test. It grew the metal in just 2 of 12 more that had been set aside as poorer tests. It grew a conducting nitride in 2 of 10 that did, and only from 450 °C. Of 28 that gave an oxide, another nitride or nothing, it wrongly grew the conductor in 11 (4 with that crowding), and nothing in 14. With O₂ or O₃ as the only co-reactant, all 12 processes of Co, Cu, Ni and W really gave oxides, but it gave the metal in 7. It was off by a mean 122 K (23% of the absolute temperature; +89 K with its sign) in 11 lowest reported temperatures of growth, most of all on the nitrides, against 79 K for guessing their median. In 11 temperatures of decomposition, many only bounds and none on Cu or Ni, it was off by 264 K (51%; +264 K), or 135 K (26%; +84 K) with graphite, against 66 K. Those figures count as 650 °C the 2 that didn't grow below that, and the 7 that didn't decompose (1 with graphite)."], "members": [{"member": "Al(CH3)3", "note": "MoCl3 leaves as fast as its vapour pressure in the model allows at 350 to 425 °C in rev-vdW-DF2; 350 to 425 °C in r²SCAN+rVV10. That rate is an upper bound, and the pressure can be several powers of ten off, so any etching, onset or end of growth there is unsure. At 300 to 350 °C in RPBE the cycles don't settle, but swing, and their mean is given. Such swings need the model's uniform layer, and may not be real.", "rev-vdW-DF2": 0.0, "r²SCAN+rVV10": 0.0, "optB88-vdW": 0.0, "RPBE": 0.0}, {"member": "B2H6", "note": "With shared crowding, 50 K. At 375 °C rev-vdW-DF2 favours solid MoCl2 after MoCl4, by 0.07 eV an atom; and B after B2H6, by 2.14 eV an atom. The model keeps such atoms on top, for another dose to remove, so a real film may be less pure, or that solid. MoCl3 leaves as fast as its vapour pressure in the model allows at 350 to 425 °C in r²SCAN+rVV10. That rate is an upper bound, and the pressure can be several powers of ten off, so any etching, onset or end of growth there is unsure. Near or below the simulated amounts of B*, DFT's layers rebuild the face or react, so their saturation is unsure, and a real face may go on reacting.", "rev-vdW-DF2": 100.0, "r²SCAN+rVV10": 0.0, "optB88-vdW": 100.0, "RPBE": 75.0}, {"member": "CH3OH", "note": "Up to 400 °C the film is etched as MoCl3 in only some functionals (325 to 400 °C in RPBE), so that may be their error. At 325 °C that gas's vapour pressure is about 1e-6 Pa in rev-vdW-DF2, 1e-6 Pa in r²SCAN+rVV10, 1e-7 Pa in optB88-vdW and 1e7 Pa in RPBE.", "rev-vdW-DF2": 0.0, "r²SCAN+rVV10": 0.0, "optB88-vdW": 0.0, "RPBE": 0.0}, {"member": "H2", "note": "With shared crowding, 175 K. At 300 °C rev-vdW-DF2 favours solid MoCl2 after MoCl4, by 0.19 eV an atom. The model keeps such atoms on top, for another dose to remove, so a real film may be less pure, or that solid. Up to 400 °C the film is etched as MoCl3 in only some functionals (375 to 400 °C in RPBE), so that may be their error. At 375 °C that gas's vapour pressure is about 1e-4 Pa in rev-vdW-DF2, 1e-5 Pa in r²SCAN+rVV10, 1e-5 Pa in optB88-vdW and 1e8 Pa in RPBE.", "rev-vdW-DF2": 225.0, "r²SCAN+rVV10": 250.0, "optB88-vdW": 175.0, "RPBE": 250.0}, {"member": "H2O", "note": "MoO2 leaves as fast as its vapour pressure in the model allows at 600 to 650 °C in RPBE. That rate is an upper bound, and the pressure can be several powers of ten off, so any etching, onset or end of growth there is unsure. Up to 400 °C the film is etched as MoO2Cl2 in only some functionals (325 to 350 °C in RPBE), so that may be their error. Near or below the simulated amounts of O*, DFT's layers rebuild the face or react, so their saturation is unsure, and a real face may go on reacting.", "rev-vdW-DF2": 0.0, "r²SCAN+rVV10": 0.0, "optB88-vdW": 0.0, "RPBE": 0.0}, {"member": "HCOOH", "note": "MoO2 leaves as fast as its vapour pressure in the model allows at 625 to 650 °C in RPBE. That rate is an upper bound, and the pressure can be several powers of ten off, so any etching, onset or end of growth there is unsure. At 225 °C in r²SCAN+rVV10 the cycles don't settle, but swing, and their mean is given. Such swings need the model's uniform layer, and may not be real. Near or below the simulated amounts of O*, DFT's layers rebuild the face or react, so their saturation is unsure, and a real face may go on reacting.", "rev-vdW-DF2": 0.0, "r²SCAN+rVV10": 0.0, "optB88-vdW": 0.0, "RPBE": 0.0}, {"member": "N2H4", "note": "With shared crowding, 100 K. At 350 °C rev-vdW-DF2 favours solid MoCl2 after MoCl4, by 0.15 eV an atom; and MoN after N2H4, by 0.20 eV an atom. The model keeps such atoms on top, for another dose to remove, so a real film may be less pure, or that solid. Up to 400 °C the film is etched as MoCl3 in only some functionals (375 to 400 °C in RPBE), so that may be their error. At 375 °C that gas's vapour pressure is about 1e-4 Pa in rev-vdW-DF2, 1e-5 Pa in r²SCAN+rVV10, 1e-5 Pa in optB88-vdW and 1e8 Pa in RPBE. Near or below the simulated amounts of N*, DFT's layers rebuild the face or react, so their saturation is unsure, and a real face may go on reacting.", "rev-vdW-DF2": 125.0, "r²SCAN+rVV10": 75.0, "optB88-vdW": 75.0, "RPBE": 150.0}, {"member": "NH3", "note": "With shared crowding, 0 K. At 350 °C rev-vdW-DF2 favours solid MoCl2 after MoCl4, by 0.15 eV an atom; and MoN after NH3, by 0.16 eV an atom. The model keeps such atoms on top, for another dose to remove, so a real film may be less pure, or that solid. Up to 400 °C the film is etched as MoCl3 in only some functionals (375 to 400 °C in RPBE), so that may be their error. At 375 °C that gas's vapour pressure is about 1e-4 Pa in rev-vdW-DF2, 1e-5 Pa in r²SCAN+rVV10, 1e-5 Pa in optB88-vdW and 1e8 Pa in RPBE. Near or below the simulated amounts of N*, DFT's layers rebuild the face or react, so their saturation is unsure, and a real face may go on reacting.", "rev-vdW-DF2": 125.0, "r²SCAN+rVV10": 75.0, "optB88-vdW": 75.0, "RPBE": 175.0}, {"member": "O2", "note": "MoO3 leaves as fast as its vapour pressure in the model allows at 650 °C in rev-vdW-DF2; 350 °C in RPBE. That rate is an upper bound, and the pressure can be several powers of ten off, so any etching, onset or end of growth there is unsure. Up to 400 °C the film is etched as MoO3 in only some functionals (350 °C in RPBE), so that may be their error. At 350 °C that gas's vapour pressure is about 1e-16 Pa in rev-vdW-DF2, 1e-20 Pa in r²SCAN+rVV10, 1e-17 Pa in optB88-vdW and 1e-5 Pa in RPBE. Near or below the simulated amounts of O*, DFT's layers rebuild the face or react, so their saturation is unsure, and a real face may go on reacting.", "rev-vdW-DF2": 0.0, "r²SCAN+rVV10": 0.0, "optB88-vdW": 0.0, "RPBE": 0.0}, {"member": "O2 and then H2", "note": "MoCl3 or MoO3 leaves as fast as its vapour pressure in the model allows at 325 and 650 °C in rev-vdW-DF2; 350 to 375 °C in r²SCAN+rVV10; 300 to 375 °C in RPBE. That rate is an upper bound, and the pressure can be several powers of ten off, so any etching, onset or end of growth there is unsure. At 325 °C in RPBE the cycles don't settle, but swing, and their mean is given. Such swings need the model's uniform layer, and may not be real. Near or below the simulated amounts of O*, DFT's layers rebuild the face or react, so their saturation is unsure, and a real face may go on reacting.", "rev-vdW-DF2": 0.0, "r²SCAN+rVV10": 0.0, "optB88-vdW": 0.0, "RPBE": 0.0}, {"member": "Si2H6", "note": "With shared crowding, 25 K. At 400 °C rev-vdW-DF2 favours solid MoSi2 after Si2H6, by 0.66 eV an atom. The model keeps such atoms on top, for another dose to remove, so a real film may be less pure, or that solid. MoCl3 leaves as fast as its vapour pressure in the model allows at 350 to 425 °C in r²SCAN+rVV10; 375 °C in optB88-vdW. That rate is an upper bound, and the pressure can be several powers of ten off, so any etching, onset or end of growth there is unsure. At 200 °C in rev-vdW-DF2; 225 °C in r²SCAN+rVV10; 200 °C in optB88-vdW the cycles don't settle, but swing, and their mean is given. Such swings need the model's uniform layer, and may not be real.", "rev-vdW-DF2": 50.0, "r²SCAN+rVV10": 0.0, "optB88-vdW": 75.0, "RPBE": 100.0}, {"member": "SiH4", "note": "With shared crowding, 0 K. At 400 °C rev-vdW-DF2 favours solid MoSi2 after SiH4, by 0.87 eV an atom. The model keeps such atoms on top, for another dose to remove, so a real film may be less pure, or that solid. MoCl3 leaves as fast as its vapour pressure in the model allows at 350 to 425 °C in r²SCAN+rVV10; 375 °C in optB88-vdW. That rate is an upper bound, and the pressure can be several powers of ten off, so any etching, onset or end of growth there is unsure.", "rev-vdW-DF2": 50.0, "r²SCAN+rVV10": 0.0, "optB88-vdW": 75.0, "RPBE": 75.0}], "agreement": {"margin": 25.0, "all methods but RPBE": {"on_each_member's_sign": {"agree": 3, "disagree": 0, "too_close_to_tell": 9}, "on_each_pair's_order": {"agree": 23, "disagree": 0, "too_close_to_tell": 43}}, "all methods": {"on_each_member's_sign": {"agree": 3, "disagree": 0, "too_close_to_tell": 9}, "on_each_pair's_order": {"agree": 23, "disagree": 0, "too_close_to_tell": 43}}, "r²SCAN+rVV10 against rev-vdW-DF2": {"on_each_member's_sign": {"agree": 3, "disagree": 0, "too_close_to_tell": 9}, "on_each_pair's_order": {"agree": 27, "disagree": 0, "too_close_to_tell": 39}, "mean_difference": -22.9, "mean_absolute_difference_as_percent_of_the_mean_size": 48.1, "mean_absolute_difference_in_changes_between_members_as_percent_of_their_mean_size": 49.8}, "optB88-vdW against rev-vdW-DF2": {"on_each_member's_sign": {"agree": 6, "disagree": 0, "too_close_to_tell": 6}, "on_each_pair's_order": {"agree": 41, "disagree": 0, "too_close_to_tell": 25}, "mean_difference": -8.33, "mean_absolute_difference_as_percent_of_the_mean_size": 29.6, "mean_absolute_difference_in_changes_between_members_as_percent_of_their_mean_size": 35.7}, "RPBE against rev-vdW-DF2": {"on_each_member's_sign": {"agree": 6, "disagree": 0, "too_close_to_tell": 6}, "on_each_pair's_order": {"agree": 45, "disagree": 0, "too_close_to_tell": 21}, "mean_difference": 12.5, "mean_absolute_difference_as_percent_of_the_mean_size": 29.6, "mean_absolute_difference_in_changes_between_members_as_percent_of_their_mean_size": 31.9}}}]}